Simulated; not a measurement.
{"material": "P2₁/c La₂SiO₅(100) on P2₁/m HfS₃(001)", "family": "junctions of semiconductors and insulators", "design": {"substrate": "HfS3", "film": "La2SiO5", "fit": 1}, "method": "One abrupt interface between two stoichiometric slabs in vacuum, at 0 K, with the film strained to the substrate. Indices are on the axes of each space group's standard setting. Each crystal was relaxed beforehand in r²SCAN+rVV10 in VASP. The learned potential PET-MAD ranked its faces and endings, and with D3 chose the arrangement, and but for magnetic metals and some other magnets set the film's thinning and inner displacements and each slab's far face, which DFT holds as they are. r²SCAN+rVV10 in our DFT code (PAW, 480 eV, dipole correction) relaxed up to 6 Å on each side of the interface, and the same atoms of each slab alone, for up to three pairs of endings. The values are those of the pair with the highest work of separation less the cost of its two cuts, which is the potential's less what the bare slabs gain in DFT. Band edges are those of the unstrained bulk crystals in HSE06, plus any spin–orbit shift from r²SCAN in VASP, lined up by the atoms' potentials in each slab's middle, and followed to the interface along any field there.", "check_against_measurements": {"summary": "The valence offsets were compared with published measurements on 103 pairs, whatever face was measured, and the conduction offsets on 40, many of them derived from measured gaps. They were 0.91 and 0.93 eV off (root mean square). Half of the valence offsets were within 0.38 eV, but 19 missed by over 1 eV, and the worst by 3.9 eV. Sorted afterwards, those with a face that is said to be made neutral by a partly filled plane, or with a warning of a field, did no better than predicting no change, and those with a gap of over 6 eV were about 1.2 eV off. The work and the dipole are unchecked. About a fifth of the library was added after this comparison: most of its magnets, ordered alloys and semimetals, every crystal of over 24 atoms, and those with Pr, Nd or a noble gas.", "properties": {"valence offset": {"bar": "missed, with a mean error in a change of 0.92 eV, against a bar of 0.35 and 1.76 for predicting no change", "least_change_taken_as_resolved": "0.95 eV"}, "conduction offset": {"bar": "missed, with a mean error in a change of 0.70 eV, against a bar of 0.35 and 1.42 for predicting no change", "least_change_taken_as_resolved": "0.95 eV"}}}, "warnings": ["Only those faces of La₂SiO₅ that have small cells were tried, so it may have one of lower energy.", "Nothing tests how far the two crystals would react in time, or whether this interface could be grown. Other faces, endings or oxygen contents can give very different values."], "substrate": {"formula": "HfS3", "space_group": "P2_1/m", "lattice_lengths_A": [5.096, 3.591, 8.996], "face": "(001)", "cells_in_the_ending": 1, "outer_planes_before_relaxing": "S₂, Hf at 1.6 Å, S at 2.5 Å", "on_the_relaxed_bare_face": "each element's outermost atom lies at a depth of 0.0 Å for S and 1.6 Å for Hf", "hse06_gap_eV": 1.94, "r2scan_rvv10_gap_without_spin_orbit_coupling_eV": 1.41, "spin_orbit_coupling_included": true, "bare_ionisation_energy_eV": 6.54, "bare_electron_affinity_eV": 4.6}, "film": {"formula": "La2SiO5", "space_group": "P2_1/c", "lattice_lengths_A": [9.279, 7.502, 7.012], "face": "(100)", "cells_in_the_ending": 1, "outer_planes_before_relaxing": "La₂O₂, O₂ at 0.4 Å, Si₂O₂ at 1.0 Å, O₄ at 2.6 Å", "on_the_relaxed_bare_face": "each element's outermost atom lies at a depth of 0.0 Å for O, 0.1 Å for La and 0.7 Å for Si", "note": "The lattice lengths are the unstrained crystal's, and the bare levels the strained film's.", "hse06_gap_eV": 6.24, "r2scan_rvv10_gap_without_spin_orbit_coupling_eV": 5.07, "spin_orbit_coupling_included": true, "bare_ionisation_energy_eV": 5.93, "bare_electron_affinity_eV": -0.32}, "fit": "2 cells of La₂SiO₅(100) on 6 of HfS₃(001), with [001] along [010], in 109.8 Å² and 336 atoms; the film is strained by +2.4% and +1.9% in the plane and −2.2% along its normal", "values": {"valence_offset_eV": 0.56, "conduction_offset_eV": 4.86, "work_of_separation_J_per_m2": 0.42, "shortest_distance_across_A": 3.09, "interface_dipole_eV": -0.06, "alignment": "staggered (type II), with the lower conduction edge in HfS₃ and the higher valence edge in La₂SiO₅"}, "standard_errors": {}, "definitions": {"valence_offset_eV": "The film's valence edge less the substrate's.", "conduction_offset_eV": "The film's conduction edge less the substrate's.", "work_of_separation_J_per_m2": "The energy to part the interface into two relaxed slabs, with the film still strained.", "shortest_distance_across_A": "The shortest distance between an atom of the substrate and one of the film.", "interface_dipole_eV": "How far joining raises the film's levels against the substrate's, from where a common vacuum level puts them."}, "search": ["the learned potential PET-MAD, with D3's dispersion, relaxed 32 placings, and has a work of separation of 0.66 J/m² for this one", "HfS₃ ends, before relaxing and in one cell of its face, in S₂, Hf at 1.6 Å, S at 2.5 Å", "La₂SiO₅ ends, before relaxing and in one cell of its face, in La₂O₂, O₂ at 0.4 Å, Si₂O₂ at 1.0 Å, O₄ at 2.6 Å"], "other_endings": [], "bonding": "shortest distance across 3.09 Å (O–S, the film's atom first); contacts within 1.17 times their covalent radii and 0.7 Å of both atoms' shortest: La–S 9.1 per nm² at 3.37–3.63 Å", "structure": {"cell_A": [[7.182, 0.0, 0.0], [0.0, 15.287, 0.0], [0.0, 0.0, 64.0]], "symbols": "S S Hf S S Hf S S S S Hf S S Hf S S S S Hf S S Hf S S S S Hf S S Hf S S S S Hf S S Hf S S S S Hf S S Hf S S S S Hf S S Hf S S S S Hf S S Hf S S S S Hf S S Hf S S S S Hf S S Hf S S S S Hf S S Hf S S S S Hf S S Hf S S S S Hf S S Hf S S S S Hf S S Hf S S S S Hf S S Hf S S S S Hf S S Hf S S S S Hf S S Hf S S S S Hf S S Hf S S O O La La O O Si Si O O O O O O La La La La O O O O O O Si Si O O La La O O O O La La O O Si Si O O O O O O La La La La O O O O O O Si Si O O La La O O O O La La O O Si Si O O O O O O La La La La O O O O O O Si Si O O La La O O O O La La O O Si Si O O O O O O La La La La O O O O O O Si Si O O La La O O O O La La O O Si Si O O O O O O La La La La O O O O O O Si Si O O La La O O O O La La O O Si Si O O O O O O La La La La O O O O O O Si Si O O La La O O", "substrate_atoms": 144, "positions_from_the_learned_potential_A": [[0.9, 4.94, 6.95], [0.89, 1.92, 6.96], [2.69, 0.88, 8.51], [2.69, 3.43, 9.41], [0.9, 0.87, 10.36], [0.9, 3.42, 11.25], [2.69, 2.38, 12.8], [2.69, 4.45, 12.81], [0.9, 1.02, 15.86], [0.9, 3.1, 15.87], [2.69, 2.05, 17.42], [2.69, 4.6, 18.32], [0.9, 2.05, 19.27], [0.9, 4.6, 20.17], [2.69, 3.56, 21.72], [2.69, 0.54, 21.73], [0.9, 2.2, 24.78], [0.9, 4.28, 24.79], [2.69, 3.23, 26.34], [2.69, 0.69, 27.24], [0.9, 3.24, 28.2], [0.9, 0.67, 29.08], [2.7, 4.76, 30.68], [2.69, 1.71, 30.65], [0.9, 10.03, 6.95], [0.89, 7.01, 6.96], [2.69, 5.97, 8.51], [2.69, 8.52, 9.41], [0.9, 5.97, 10.36], [0.9, 8.52, 11.25], [2.69, 7.48, 12.8], [2.69, 9.55, 12.81], [0.9, 6.12, 15.86], [0.9, 8.19, 15.87], [2.69, 7.15, 17.42], [2.69, 9.7, 18.32], [0.9, 7.15, 19.27], [0.9, 9.7, 20.17], [2.69, 8.65, 21.72], [2.69, 5.63, 21.73], [0.9, 7.3, 24.78], [0.9, 9.37, 24.79], [2.69, 8.33, 26.34], [2.7, 5.78, 27.24], [0.9, 8.32, 28.19], [0.9, 5.78, 29.06], [2.68, 9.86, 30.65], [2.7, 6.84, 30.59], [0.9, 15.13, 6.95], [0.89, 12.11, 6.96], [2.69, 11.07, 8.51], [2.69, 13.62, 9.41], [0.9, 11.07, 10.36], [0.9, 13.61, 11.25], [2.69, 12.57, 12.8], [2.69, 14.64, 12.81], [0.9, 11.22, 15.86], [0.9, 13.29, 15.87], [2.69, 12.25, 17.42], [2.69, 14.79, 18.32], [0.9, 12.24, 19.27], [0.9, 14.79, 20.17], [2.69, 13.75, 21.72], [2.69, 10.73, 21.73], [0.9, 12.39, 24.78], [0.9, 14.47, 24.79], [2.69, 13.42, 26.34], [2.7, 10.87, 27.24], [0.9, 13.42, 28.19], [0.9, 10.89, 29.06], [2.7, 14.94, 30.64], [2.7, 11.94, 30.65], [4.49, 4.94, 6.95], [4.48, 1.92, 6.96], [6.28, 0.88, 8.51], [6.28, 3.43, 9.41], [4.49, 0.87, 10.36], [4.49, 3.42, 11.25], [6.28, 2.38, 12.8], [6.28, 4.45, 12.81], [4.49, 1.02, 15.86], [4.49, 3.1, 15.87], [6.28, 2.05, 17.42], [6.28, 4.6, 18.32], [4.49, 2.05, 19.27], [4.49, 4.6, 20.17], [6.28, 3.56, 21.72], [6.28, 0.54, 21.73], [4.49, 2.2, 24.78], [4.49, 4.28, 24.79], [6.28, 3.23, 26.34], [6.29, 0.68, 27.24], [4.49, 3.24, 28.19], [4.49, 0.69, 29.08], [6.29, 4.74, 30.67], [6.29, 1.72, 30.61], [4.49, 10.03, 6.95], [4.48, 7.01, 6.96], [6.28, 5.97, 8.51], [6.28, 8.52, 9.41], [4.49, 5.97, 10.36], [4.49, 8.52, 11.25], [6.28, 7.48, 12.8], [6.28, 9.55, 12.81], [4.49, 6.12, 15.86], [4.49, 8.19, 15.87], [6.28, 7.15, 17.42], [6.28, 9.7, 18.32], [4.49, 7.15, 19.27], [4.49, 9.7, 20.17], [6.28, 8.65, 21.72], [6.28, 5.63, 21.73], [4.49, 7.3, 24.78], [4.49, 9.37, 24.79], [6.28, 8.33, 26.34], [6.29, 5.78, 27.24], [4.49, 8.33, 28.19], [4.49, 5.77, 29.06], [6.29, 9.87, 30.64], [6.28, 6.82, 30.65], [4.49, 15.13, 6.95], [4.48, 12.11, 6.96], [6.28, 11.07, 8.51], [6.28, 13.62, 9.41], [4.49, 11.07, 10.36], [4.49, 13.61, 11.25], [6.28, 12.57, 12.8], [6.28, 14.64, 12.81], [4.49, 11.22, 15.86], [4.49, 13.29, 15.87], [6.28, 12.25, 17.42], [6.28, 14.79, 18.32], [4.49, 12.24, 19.27], [4.49, 14.79, 20.17], [6.28, 13.75, 21.72], [6.28, 10.73, 21.73], [4.49, 12.39, 24.78], [4.49, 14.47, 24.79], [6.28, 13.42, 26.34], [6.28, 10.87, 27.24], [4.49, 13.42, 28.19], [4.49, 10.88, 29.07], [6.27, 14.95, 30.65], [6.3, 11.94, 30.63], [1.02, 4.35, 56.98], [4.61, 4.73, 56.99], [0.91, 2.03, 57.05], [4.5, 14.7, 57.05], [3.24, 2.26, 57.02], [6.83, 14.46, 57.02], [0.83, 5.86, 56.42], [4.43, 3.22, 56.43], [5.76, 2.23, 56.45], [2.17, 14.5, 56.45], [0.63, 5.62, 54.78], [4.22, 3.46, 54.78], [0.96, 1.73, 54.84], [4.55, 14.99, 54.84], [5.76, 1.66, 53.95], [2.17, 15.07, 53.95], [1.89, 3.68, 53.78], [5.48, 5.41, 53.77], [6.75, 3.58, 52.88], [3.16, 5.5, 52.88], [7.0, 15.12, 52.83], [3.41, 1.61, 52.83], [1.99, 3.18, 51.35], [5.58, 5.91, 51.34], [6.81, 14.65, 51.28], [3.21, 2.08, 51.28], [4.51, 2.9, 50.71], [0.93, 6.19, 50.7], [6.93, 3.83, 50.49], [3.33, 5.25, 50.49], [6.55, 0.62, 50.31], [2.95, 0.83, 50.31], [5.27, 4.64, 48.78], [1.67, 4.44, 48.78], [4.89, 1.43, 48.59], [1.3, 0.01, 48.59], [0.11, 2.36, 48.38], [3.71, 14.37, 48.38], [5.01, 5.9, 47.81], [1.41, 3.19, 47.8], [2.64, 2.09, 47.74], [6.23, 14.64, 47.74], [4.8, 5.48, 46.24], [1.21, 3.61, 46.24], [5.06, 1.64, 46.2], [1.47, 15.09, 46.2], [2.75, 1.67, 45.29], [6.34, 15.06, 45.29], [6.03, 3.59, 45.2], [2.44, 5.49, 45.19], [3.72, 3.62, 44.29], [0.13, 5.46, 44.28], [3.97, 15.07, 44.25], [0.38, 1.65, 44.25], [6.14, 3.18, 42.75], [2.55, 5.91, 42.74], [3.78, 14.65, 42.68], [0.18, 2.08, 42.68], [1.48, 2.9, 42.11], [5.07, 6.19, 42.11], [3.89, 3.83, 41.89], [0.3, 5.25, 41.9], [3.51, 0.62, 41.71], [7.1, 0.83, 41.71], [2.23, 4.64, 40.18], [5.82, 4.44, 40.18], [1.85, 1.43, 39.99], [5.45, 0.01, 39.99], [4.26, 2.36, 39.78], [0.68, 14.37, 39.78], [1.97, 5.9, 39.21], [5.56, 3.19, 39.21], [6.79, 2.09, 39.14], [3.2, 14.64, 39.14], [1.79, 5.4, 37.67], [5.37, 3.67, 37.67], [2.02, 1.68, 37.64], [5.63, 15.05, 37.66], [6.88, 1.62, 36.71], [3.29, 15.12, 36.66], [3.0, 3.61, 36.47], [6.59, 5.47, 36.49], [0.67, 3.51, 35.61], [4.27, 5.57, 35.63], [0.95, 14.97, 35.7], [4.53, 1.76, 35.84], [3.02, 2.86, 34.08], [6.63, 6.24, 34.1], [0.79, 14.57, 34.08], [4.36, 1.88, 34.18], [5.65, 2.72, 33.66], [2.08, 6.42, 33.72], [0.73, 2.96, 33.34], [4.34, 6.15, 33.37], [0.7, 0.7, 33.33], [4.14, 0.34, 33.74], [1.02, 11.99, 56.98], [4.61, 12.37, 56.99], [0.91, 9.67, 57.05], [4.5, 7.05, 57.05], [3.24, 9.91, 57.02], [6.83, 6.81, 57.02], [0.83, 13.5, 56.42], [4.43, 10.86, 56.43], [5.76, 9.87, 56.45], [2.17, 6.85, 56.45], [0.63, 13.27, 54.78], [4.22, 11.1, 54.78], [0.96, 9.37, 54.84], [4.55, 7.35, 54.84], [5.76, 9.31, 53.95], [2.17, 7.42, 53.95], [1.89, 11.32, 53.78], [5.48, 13.05, 53.77], [6.75, 11.22, 52.88], [3.16, 13.14, 52.88], [7.0, 7.48, 52.83], [3.41, 9.25, 52.83], [1.99, 10.82, 51.35], [5.58, 13.55, 51.34], [6.81, 7.01, 51.28], [3.21, 9.72, 51.28], [4.51, 10.54, 50.71], [0.93, 13.83, 50.7], [6.93, 11.47, 50.49], [3.33, 12.9, 50.49], [6.55, 8.26, 50.31], [2.95, 8.47, 50.31], [5.27, 12.29, 48.78], [1.67, 12.08, 48.78], [4.89, 9.07, 48.59], [1.3, 7.65, 48.59], [0.11, 10.0, 48.38], [3.71, 6.72, 48.38], [5.01, 13.54, 47.81], [1.41, 10.83, 47.8], [2.64, 9.73, 47.74], [6.23, 6.99, 47.74], [4.8, 13.12, 46.24], [1.21, 11.25, 46.24], [5.06, 9.28, 46.2], [1.47, 7.44, 46.2], [2.75, 9.31, 45.29], [6.34, 7.41, 45.29], [6.03, 11.24, 45.2], [2.44, 13.14, 45.19], [3.72, 11.26, 44.29], [0.13, 13.11, 44.28], [3.97, 7.43, 44.25], [0.38, 9.3, 44.25], [6.14, 10.82, 42.75], [2.55, 13.55, 42.74], [3.78, 7.01, 42.68], [0.18, 9.72, 42.68], [1.48, 10.54, 42.11], [5.07, 13.83, 42.11], [3.89, 11.47, 41.89], [0.3, 12.9, 41.9], [3.51, 8.26, 41.71], [7.1, 8.47, 41.71], [2.23, 12.29, 40.18], [5.82, 12.08, 40.18], [1.85, 9.07, 39.99], [5.45, 7.65, 39.99], [4.26, 10.0, 39.78], [0.68, 6.72, 39.78], [1.97, 13.54, 39.21], [5.56, 10.83, 39.21], [6.79, 9.73, 39.14], [3.2, 6.99, 39.14], [1.76, 13.08, 37.67], [5.35, 11.29, 37.67], [2.05, 9.32, 37.67], [5.6, 7.41, 37.65], [6.88, 9.26, 36.67], [3.29, 7.47, 36.72], [3.0, 11.25, 36.59], [6.58, 13.13, 36.58], [0.66, 11.23, 35.76], [4.25, 13.16, 35.74], [0.92, 7.34, 35.89], [4.53, 9.39, 35.69], [3.03, 10.78, 34.11], [6.63, 13.6, 34.1], [0.77, 7.22, 34.22], [4.38, 9.81, 34.08], [5.53, 10.89, 33.65], [1.94, 13.5, 33.63], [0.72, 11.09, 33.48], [4.3, 13.3, 33.46], [0.54, 8.76, 33.79], [4.31, 8.41, 33.29]], "relaxed_positions_A": [[0.9, 4.94, 6.95], [0.89, 1.92, 6.96], [2.69, 0.88, 8.51], [2.69, 3.43, 9.41], [0.9, 0.87, 10.36], [0.9, 3.42, 11.25], [2.69, 2.38, 12.8], [2.69, 4.45, 12.81], [0.9, 1.02, 15.86], [0.9, 3.1, 15.87], [2.69, 2.05, 17.42], [2.69, 4.6, 18.32], [0.9, 2.05, 19.27], [0.9, 4.6, 20.17], [2.69, 3.56, 21.72], [2.69, 0.54, 21.73], [0.9, 2.2, 24.78], [0.9, 4.28, 24.79], [2.69, 3.23, 26.34], [2.69, 0.69, 27.24], [0.9, 3.24, 28.2], [0.89, 0.67, 29.11], [2.7, 4.76, 30.69], [2.7, 1.71, 30.68], [0.9, 10.03, 6.95], [0.89, 7.01, 6.96], [2.69, 5.97, 8.51], [2.69, 8.52, 9.41], [0.9, 5.97, 10.36], [0.9, 8.52, 11.25], [2.69, 7.48, 12.8], [2.69, 9.55, 12.81], [0.9, 6.12, 15.86], [0.9, 8.19, 15.87], [2.69, 7.15, 17.42], [2.69, 9.7, 18.32], [0.9, 7.15, 19.27], [0.9, 9.7, 20.17], [2.69, 8.65, 21.72], [2.69, 5.63, 21.73], [0.9, 7.3, 24.78], [0.9, 9.37, 24.79], [2.69, 8.33, 26.34], [2.69, 5.78, 27.24], [0.9, 8.33, 28.19], [0.9, 5.78, 29.09], [2.69, 9.84, 30.66], [2.69, 6.84, 30.6], [0.9, 15.13, 6.95], [0.89, 12.11, 6.96], [2.69, 11.07, 8.51], [2.69, 13.62, 9.41], [0.9, 11.07, 10.36], [0.9, 13.61, 11.25], [2.69, 12.57, 12.8], [2.69, 14.64, 12.81], [0.9, 11.22, 15.86], [0.9, 13.29, 15.87], [2.69, 12.25, 17.42], [2.69, 14.79, 18.32], [0.9, 12.24, 19.27], [0.9, 14.79, 20.17], [2.69, 13.75, 21.72], [2.69, 10.73, 21.73], [0.9, 12.39, 24.78], [0.9, 14.47, 24.79], [2.69, 13.42, 26.34], [2.7, 10.87, 27.24], [0.9, 13.42, 28.19], [0.9, 10.88, 29.09], [2.69, 14.94, 30.66], [2.7, 11.92, 30.66], [4.49, 4.94, 6.95], [4.48, 1.92, 6.96], [6.28, 0.88, 8.51], [6.28, 3.43, 9.41], [4.49, 0.87, 10.36], [4.49, 3.42, 11.25], [6.28, 2.38, 12.8], [6.28, 4.45, 12.81], [4.49, 1.02, 15.86], [4.49, 3.1, 15.87], [6.28, 2.05, 17.42], [6.28, 4.6, 18.32], [4.49, 2.05, 19.27], [4.49, 4.6, 20.17], [6.28, 3.56, 21.72], [6.28, 0.54, 21.73], [4.49, 2.2, 24.78], [4.49, 4.28, 24.79], [6.28, 3.23, 26.34], [6.28, 0.68, 27.24], [4.49, 3.24, 28.2], [4.48, 0.69, 29.11], [6.29, 4.74, 30.69], [6.28, 1.73, 30.63], [4.49, 10.03, 6.95], [4.48, 7.01, 6.96], [6.28, 5.97, 8.51], [6.28, 8.52, 9.41], [4.49, 5.97, 10.36], [4.49, 8.52, 11.25], [6.28, 7.48, 12.8], [6.28, 9.55, 12.81], [4.49, 6.12, 15.86], [4.49, 8.19, 15.87], [6.28, 7.15, 17.42], [6.28, 9.7, 18.32], [4.49, 7.15, 19.27], [4.49, 9.7, 20.17], [6.28, 8.65, 21.72], [6.28, 5.63, 21.73], [4.49, 7.3, 24.78], [4.49, 9.37, 24.79], [6.28, 8.33, 26.34], [6.29, 5.78, 27.24], [4.49, 8.33, 28.19], [4.49, 5.77, 29.09], [6.28, 9.85, 30.65], [6.29, 6.83, 30.65], [4.49, 15.13, 6.95], [4.48, 12.11, 6.96], [6.28, 11.07, 8.51], [6.28, 13.62, 9.41], [4.49, 11.07, 10.36], [4.49, 13.61, 11.25], [6.28, 12.57, 12.8], [6.28, 14.64, 12.81], [4.49, 11.22, 15.86], [4.49, 13.29, 15.87], [6.28, 12.25, 17.42], [6.28, 14.79, 18.32], [4.49, 12.24, 19.27], [4.49, 14.79, 20.17], [6.28, 13.75, 21.72], [6.28, 10.73, 21.73], [4.49, 12.39, 24.78], [4.49, 14.47, 24.79], [6.28, 13.42, 26.34], [6.28, 10.87, 27.24], [4.49, 13.42, 28.19], [4.49, 10.87, 29.1], [6.27, 14.95, 30.69], [6.29, 11.93, 30.64], [1.02, 4.36, 57.04], [4.61, 4.74, 57.05], [0.92, 2.04, 57.11], [4.51, 14.71, 57.11], [3.24, 2.28, 57.08], [6.83, 14.47, 57.08], [0.84, 5.88, 56.48], [4.43, 3.23, 56.49], [5.77, 2.24, 56.51], [2.17, 14.51, 56.51], [0.63, 5.64, 54.84], [4.23, 3.48, 54.84], [0.96, 1.74, 54.9], [4.55, 15.01, 54.9], [5.77, 1.68, 54.01], [2.18, 15.08, 54.01], [1.89, 3.69, 53.84], [5.48, 5.43, 53.83], [6.75, 3.6, 52.94], [3.16, 5.51, 52.94], [7.01, 15.13, 52.89], [3.42, 1.62, 52.89], [1.99, 3.19, 51.41], [5.59, 5.92, 51.4], [6.81, 14.67, 51.34], [3.22, 2.09, 51.34], [4.52, 2.92, 50.77], [0.93, 6.2, 50.76], [6.93, 3.85, 50.55], [3.34, 5.27, 50.55], [6.55, 0.64, 50.37], [2.96, 0.84, 50.37], [5.27, 4.66, 48.84], [1.68, 4.45, 48.84], [4.89, 1.45, 48.65], [1.3, 0.03, 48.65], [0.12, 2.38, 48.44], [3.71, 14.38, 48.44], [5.01, 5.91, 47.87], [1.42, 3.2, 47.87], [2.64, 2.1, 47.8], [6.24, 14.65, 47.8], [4.81, 5.49, 46.3], [1.22, 3.62, 46.3], [5.06, 1.66, 46.26], [1.47, 15.1, 46.26], [2.76, 1.69, 45.35], [6.35, 15.07, 45.35], [6.03, 3.61, 45.26], [2.44, 5.51, 45.25], [3.72, 3.64, 44.35], [0.13, 5.48, 44.35], [3.98, 15.09, 44.31], [0.39, 1.67, 44.31], [6.14, 3.19, 42.81], [2.55, 5.92, 42.8], [3.78, 14.67, 42.74], [0.18, 2.09, 42.74], [1.48, 2.92, 42.17], [5.08, 6.2, 42.17], [3.9, 3.85, 41.96], [0.3, 5.27, 41.96], [3.52, 0.64, 41.77], [7.1, 0.84, 41.77], [2.24, 4.66, 40.24], [5.82, 4.45, 40.24], [1.86, 1.45, 40.06], [5.45, 0.03, 40.05], [4.26, 2.38, 39.84], [0.68, 14.38, 39.85], [1.98, 5.91, 39.27], [5.56, 3.2, 39.27], [6.79, 2.1, 39.21], [3.21, 14.65, 39.21], [1.79, 5.44, 37.71], [5.38, 3.66, 37.71], [2.03, 1.71, 37.65], [5.63, 15.07, 37.68], [6.87, 1.64, 36.8], [3.29, 15.13, 36.76], [3.02, 3.61, 36.53], [6.61, 5.5, 36.54], [0.67, 3.53, 35.66], [4.26, 5.59, 35.67], [0.95, 15.01, 35.69], [4.54, 1.74, 35.8], [3.04, 2.91, 34.07], [6.62, 6.22, 34.08], [0.79, 14.6, 34.08], [4.36, 1.92, 34.14], [5.62, 2.79, 33.59], [2.02, 6.36, 33.58], [0.73, 3.03, 33.43], [4.32, 6.11, 33.46], [0.68, 0.72, 33.28], [4.17, 0.41, 33.58], [1.02, 12.01, 57.04], [4.61, 12.39, 57.05], [0.92, 9.68, 57.11], [4.51, 7.07, 57.11], [3.24, 9.92, 57.08], [6.83, 6.83, 57.08], [0.84, 13.52, 56.48], [4.43, 10.88, 56.49], [5.77, 9.89, 56.51], [2.17, 6.87, 56.51], [0.63, 13.28, 54.84], [4.23, 11.12, 54.84], [0.96, 9.39, 54.9], [4.55, 7.36, 54.9], [5.77, 9.32, 54.01], [2.18, 7.44, 54.01], [1.89, 11.33, 53.84], [5.48, 13.07, 53.83], [6.75, 11.24, 52.94], [3.16, 13.16, 52.94], [7.01, 7.49, 52.89], [3.42, 9.27, 52.89], [1.99, 10.84, 51.41], [5.59, 13.57, 51.4], [6.81, 7.02, 51.34], [3.22, 9.74, 51.34], [4.52, 10.56, 50.77], [0.93, 13.84, 50.76], [6.93, 11.49, 50.55], [3.34, 12.91, 50.55], [6.55, 8.28, 50.37], [2.96, 8.48, 50.37], [5.27, 12.3, 48.84], [1.68, 12.1, 48.84], [4.89, 9.09, 48.65], [1.3, 7.67, 48.65], [0.12, 10.02, 48.44], [3.71, 6.74, 48.44], [5.01, 13.56, 47.87], [1.42, 10.84, 47.87], [2.64, 9.75, 47.8], [6.24, 7.01, 47.8], [4.81, 13.14, 46.3], [1.22, 11.27, 46.3], [5.06, 9.3, 46.26], [1.47, 7.46, 46.26], [2.76, 9.33, 45.35], [6.35, 7.43, 45.35], [6.03, 11.25, 45.26], [2.44, 13.15, 45.25], [3.72, 11.28, 44.35], [0.13, 13.12, 44.35], [3.98, 7.44, 44.31], [0.39, 9.31, 44.31], [6.14, 10.84, 42.81], [2.55, 13.57, 42.8], [3.78, 7.02, 42.74], [0.18, 9.74, 42.74], [1.48, 10.56, 42.17], [5.08, 13.84, 42.17], [3.9, 11.49, 41.96], [0.3, 12.91, 41.96], [3.52, 8.28, 41.77], [7.1, 8.48, 41.77], [2.24, 12.3, 40.24], [5.82, 12.1, 40.24], [1.86, 9.09, 40.06], [5.45, 7.67, 40.05], [4.26, 10.02, 39.84], [0.68, 6.74, 39.85], [1.98, 13.56, 39.27], [5.56, 10.84, 39.27], [6.79, 9.75, 39.21], [3.21, 7.01, 39.21], [1.77, 13.11, 37.71], [5.36, 11.3, 37.71], [2.04, 9.34, 37.68], [5.62, 7.41, 37.65], [6.89, 9.27, 36.75], [3.29, 7.48, 36.81], [3.02, 11.25, 36.63], [6.61, 13.16, 36.64], [0.67, 11.24, 35.8], [4.26, 13.18, 35.78], [0.96, 7.35, 35.83], [4.55, 9.41, 35.69], [3.05, 10.81, 34.11], [6.64, 13.6, 34.11], [0.77, 7.22, 34.17], [4.38, 9.81, 34.08], [5.52, 10.88, 33.58], [1.94, 13.55, 33.6], [0.71, 11.13, 33.57], [4.31, 13.3, 33.53], [0.55, 8.75, 33.68], [4.27, 8.41, 33.28]], "largest_force_eV_per_A": 0.07}, "run_times": ["structure search with the learned potential PET-MAD and D3 (336 atoms): 991 s on 16 vCPUs (AMD EPYC).", "r²SCAN+rVV10 potentials and edges of a bulk crystal in our DFT code, 2 runs (8 to 32 atoms): 7 to 19 s each on 16 vCPUs (Intel Xeon).", "HSE06 band edges of a bulk crystal in our DFT code (8 atoms): 13 s on 16 vCPUs (Intel Xeon).", "HSE06 band edges of a bulk crystal in our DFT code (32 atoms): 12 s on 60 vCPUs (AMD EPYC).", "r²SCAN+rVV10 relaxation of a slab in our DFT code, 3 runs (144 to 336 atoms): 166 to 4,052 s each on 16 vCPUs (AMD EPYC, Intel Xeon).", "r²SCAN+rVV10 single point of a slab in our DFT code (336 atoms): 470 s on 60 vCPUs (Intel Xeon).", "r²SCAN+rVV10 single point of a slab in our DFT code, 2 runs (144 to 192 atoms): 89 to 262 s each on 16 vCPUs (AMD EPYC, Intel Xeon)."]}